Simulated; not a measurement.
{"formula": "CeCm4O10", "space_group": "I4/mmm", "property": "Bader charges", "method": {"name": "r²SCAN, with Bader's analysis of the density", "program": "our DFT code", "known_error": "In our tests on over 100 crystals, our DFT code's and VASP's mean charges of an element differed by 0.01 e in the median, and by about 0.3 e at most, in perchlorates, where our DFT code's match a calculation with all the electrons."}, "notes": ["A Bader charge is not an oxidation state: in a salt it's usually smaller, and in an alloy it also counts how the atoms share the space.", "Our own script averages the atoms' charges, and gives any maximum of the density on a bond between two like atoms of a non-metal or metalloid to those atoms.", "Electrons between the atoms, as in an electride, count as an atom's unless the density has a maximum there.", "The values leave out spin–orbit coupling.", "The remaining notes are on the crystal's structure and ground state.", "Nearly all the compounds of Cm from which the hull is built are copies of like elements' compounds, so a missing competing phase is likelier than usual.", "r²SCAN leaves the 4f electron of trivalent Ce at the Fermi level, which can make an insulator a metal. A partly filled 4f shell has several states in r²SCAN, and a calculation can end in one that is up to 0.1 eV per atom above the lowest.", "A partly filled 5f shell has several states in r²SCAN, and a calculation can end in one that is up to 0.1 eV per atom above the lowest, with another gap and another ranking of the magnetic orders.", "The ground state's moments on curium are the spins alone, without the orbital moments that spin–orbit coupling brings. The real moments on curium, and their order, may be quite different, or they may vanish.", "r²SCAN can choose the wrong magnetic order in a metal."], "caution": "The crystal's structure or ground state is in some doubt; see the notes after the results.", "structure": {"cell": {"a": 3.835, "c": 27.079}, "sites": [["Ce", "2a", 0, 0, 0], ["Cm", "4e", 0, 0, 0.2], ["Cm", "4e", 0, 0, 0.4004], ["O", "4d", 0, 0.5, 0.25], ["O", "8g", 0, 0.5, 0.0502], ["O", "8g", 0, 0.5, 0.1503]], "relaxed_in": "r²SCAN", "starting_structure": "a guess, made by putting other elements into another crystal's structure, with its cell estimated from like compounds, by learned potentials and a fit to DFT's volumes"}, "values": {"mean_charges_e": {"Ce": 2.4, "Cm": 2.34, "O": -1.18}, "mean_basin_volumes_Å3": {"Ce": 14.9, "Cm": 15.0, "O": 12.4}}, "ground_state": {"method": "r²SCAN", "program": "our DFT code", "energy_above_hull_meV_per_atom": 4, "magnetic_order": "ferromagnetic", "kind_of_order_is_decided_in_this_method": false}, "notes_on_the_results": {"notes": ["The remaining notes are on the crystal's structure and ground state.", "The magnetic order is undecided, since the lowest states are too close to rank with confidence.", "r²SCAN puts the filled 5f levels of curium too high and the empty ones too low, which can close a gap, and then makes its magnetic order unreliable. Such salts are usually insulators, so the real crystal may well have a gap."]}, "run_times": {"this_property": ["Our DFT code, r²SCAN single point with Bader charges (15 atoms, 484 k-points, spin-polarised): 72 s on 16 vCPUs (Intel Xeon)."]}}